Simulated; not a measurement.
{"formula": "Na3LuF7", "space_group": "Cm", "property": "band gap", "method": {"name": "HSE06, without phonons or spin–orbit coupling", "program": "dft", "known_error": "In our tests HSE06 and r²SCAN disagreed on which magnets are half-metals, as on Co₂MnSi and Co₂FeSi, and we have no test of one spin's gap against measurement."}, "notes": ["HSE06 exaggerates a metal's splitting of the spins, and can make a half-metal of one that really has no such gap, or no moments.", "The calculation keeps the crystal's symmetry, so it could miss a gap that needs orbitals or charges to order, or atoms to pair.", "The remaining notes are on the crystal's structure and ground state.", "r²SCAN can give a metal moments that are too large, or that the real one lacks, and can choose the wrong order."], "caution": "The crystal's structure or ground state is in some doubt; see the notes after the results.", "structure": {"cell": {"a": 7.923, "b": 7.786, "c": 6.202, "beta": 128.33}, "sites": [["Na", "2a", 0, 0, 0], ["Na", "4b", 0.0046, 0.2727, 0.5359], ["Lu", "2a", 0.4481, 0, 0.9892], ["F", "2a", 0.107, 0, 0.6965], ["F", "2a", 0.3615, 0, 0.2545], ["F", "2a", 0.6625, 0, 0.8902], ["F", "4b", 0.1315, 0.2846, 0.2664], ["F", "4b", 0.3706, 0.2448, 0.7723]], "relaxed_in": "r²SCAN", "starting_structure": "a guess, made by putting other elements into another crystal's structure, and relaxing or resizing it with learned potentials"}, "values": {"band_gap_eV": 0.0, "gap_of_one_spin_eV": 8.87, "sizes_of_the_largest_moments_within_atomic_spheres_μB": {"F": 0.27}}, "ground_state": {"method": "r²SCAN", "program": "dft", "energy_above_hull_meV_per_atom": 60, "band_gap_eV": 0.0, "magnetic_order": "ferromagnetic", "kind_of_order_is_decided_in_this_method": false}, "notes_on_the_results": {"notes": ["The bands touch, cross or nearly do, so any gap is under 0.05 eV.", "The band edges aren't followed once the gap has closed, so how far the bands overlap or have crossed is unknown.", "It is a half-metal in HSE06: the majority spin has a gap of 8.87 eV, with the Fermi level about 1.2 eV above the gap's lower edge.", "In r²SCAN it is a half-metal too.", "The remaining notes are on the crystal's structure and ground state.", "The magnetic order is undecided, since the lowest states are too close to rank with confidence.", "The crystal's carriers and moments are those of holes in its anions' p bands. A functional without exact exchange spreads such holes too far, and so can a hybrid on the same symmetric structure. A real crystal would probably trap them, on single anions or in bonds between two, and not be a magnetic metal."]}, "run_times": {"this_property": ["HSE06 single point with band energies, 3 runs (11 atoms, 5×5×5 k-mesh, spin-polarised): from 95 s (bands at 14 k-points) to 2.1 min (bands at 15 k-points) on 16 vCPUs (Intel Xeon), summing to 5.7 min."]}}